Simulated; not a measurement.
{"property": "how strain changes a point defect's energies", "host": "α-Al2O3", "formula": "Al2O3", "defect": "La on a site of Al", "symbol": "La_Al", "method": "Plane-wave PAW DFT, in a supercell of 190 sites with one k-point away from Γ, Gaussian smearing of 0.01 eV and no symmetry, at 0 K and without vibrations, dispersion or spin–orbit coupling. Each charge starts from its own lowest site, structure and spin, which a search of many sites, rebonded shapes and random moves had found in r²SCAN and HSE06, without strain and with an older build. HSE06 relaxed the atoms to 0.005 eV/Å without strain, and to 0.01 at each strain of the series. DD-r²SCAN, r²SCAN and HSEsol each moved the atoms again, without strain. Each method has its own lattice and elastic constants, and its cutoff's middle is 510 eV in HSE06, 570 eV in DD-r²SCAN, 570 eV in r²SCAN and 570 eV in HSEsol. DD-r²SCAN is a dielectric-dependent global hybrid on r²SCAN, whose 32.2% of exact exchange is the inverse of r²SCAN's optical permittivity. G₀W₀ gives only the slope of the host's gap, on r²SCAN's orbitals and lattice and among 4×4×4 k-points. Each relaxed cell was searched for lower electronic states, with an open shell's net spin held. A strained one starts from the unstrained structure and magnetic order, so another form may come lower under strain. Dipoles come from the stress less the perfect supercell's, averaged over the defect's own symmetry. Charged formation energies have Kumagai and Oba's correction, with r²SCAN's static permittivity and its slope in the strain. Their dipoles take the band edge's own slope, in place of the program's estimated offset.", "known_error": "Against measurements, and as a share of their mean size, HSE06 missed the volumes of 12 dopants in Si, Ge, GaAs and diamond by 20% on average, the pressure shifts of 16 levels in Si, Ge, GaAs and InP by 19%, and the traceless dipoles of 6 defects in Si and diamond by 26%, with every clear sign right. Most of those levels' shifts are largely the band's own. No other host was checked, and so no oxide or nitride.", "definitions": "Strain and stress are positive in tension. The conventional cell's a lies along x and its b in the plane of x and y, and tensors are listed as xx, yy, zz, yz, xz and xy. The elastic dipole is minus the formation energy's slope in the strain, with the atoms' chemical potentials fixed. The relaxation volume is that energy's slope in the pressure, where 1 Å³ is 6.24 meV/GPa. It's the crystal's change of volume at a fixed number of sites. An atom's listed neighbours are only its nearest, and may leave out bonds that are over about a tenth longer. A charged defect's values depend on where its electrons go, and have the Fermi level tied to the valence band's top unless they name the conduction band. Where a strain splits either edge, dipoles and slopes take its mean, while the series takes the highest valence state and the lowest conduction one. Under biaxial strain the crystal is a film on the named plane with a free face, and under uniaxial stress a bar along the named direction with free sides, both by linear elasticity. Slopes are for the printed orientation under each equivalent plane or direction. The series takes at each sign the one that lowers the energy most, as if the defect could turn. Each charge is oriented and turned by itself, so the difference of two charges' printed slopes needn't be a level's. The values hold only for the printed form and its copies under the host's symmetry. Any form on an unlike site or along an unlike bond wasn't strained, though it can lie close in energy and have slopes of the other sign.", "notes": ["All the methods share a supercell and k-point that needn't have the host's symmetry. Where an unpaired electron has nearly equal orbitals to choose from, that can pick one or turn the dipole.", "r²SCAN has no value for the charge +2, since its spin was shared out differently.", "r²SCAN has no value for the charge +1, since its spin was shared out differently."], "host_crystal": {"space_group": "R-3c", "a_b_c_Å": {"HSE06": [4.753, 4.753, 12.98], "DD-r²SCAN": [4.719, 4.719, 12.89], "r²SCAN": [4.759, 4.759, 12.996], "HSEsol": [4.73, 4.73, 12.906]}, "volume_per_atom_Å3": {"HSE06": 8.46, "DD-r²SCAN": 8.29, "r²SCAN": 8.5, "HSEsol": 8.34}, "bulk_modulus_GPa": {"HSE06": 258, "DD-r²SCAN": 277, "r²SCAN": 255, "HSEsol": 266}, "elastic_constants_in_HSE06_GPa": {"C11": 500, "C12": 166, "C13": 121, "C14": 21, "C24": -21, "C33": 503, "C44": 150, "C56": 21, "C66": 167}, "band_gap_eV": {"HSE06": 8.17, "DD-r²SCAN": 10.51, "r²SCAN": 7.15, "HSEsol": 8.29}, "gap_under_pressure_meV_per_GPa": {"HSE06": 51.3, "DD-r²SCAN": 50.2, "r²SCAN": 49.6, "HSEsol": 49.6, "G₀W₀": 56.8}, "dipole_to_add_per_unit_charge_for_the_conduction_band_in_HSE06_eV": [17.6, 17.6, 5.3, 0.0, 0.0, 0.0]}, "states": [{"charge": 2, "net_spin_μB": 2, "structure_in_HSE06": {"point_group_within_0.04_Å": "1", "in_words": "One La has 3 O at 2.13 to 2.22 Å, 3 O at 2.42 to 2.45 Å, 3 O at 2.81 to 2.89 Å and 3 Al at 3.01 to 3.06 Å, and lies 0.53 Å from a site of Al, which in the perfect crystal has 6 neighbours at a mean 1.91 Å. The host's other largest moves are O by 0.58 Å, O by 0.57 Å and O by 0.39 Å. The largest moments, in μB, are 0.52 on O, 0.48 on O, 0.34 on O and 0.31 on O.", "nearest_atoms_Å": ["La 0.00 0.00 0.00", "O -1.15 -1.76 0.33", "O -0.97 1.97 0.36", "O 2.18 -0.25 0.37", "O 0.69 1.30 -1.91", "O 0.76 -1.34 -1.90", "O -1.55 -0.08 -1.89", "O 0.87 1.24 2.37", "O -1.64 0.07 2.35", "O 0.64 -1.49 2.40", "Al -0.04 2.78 -1.15", "Al 2.40 -1.47 -1.14", "Al -2.47 -1.47 -1.06", "O -0.80 4.05 0.20", "O 3.91 -1.45 0.18"]}, "Bader_charges_and_volumes_in_HSE06": "La +2.14 e and 14.8 Å³; the perfect host's Al +2.59 e and 3.1 Å³; the perfect host's O -1.72 e and 12.0 Å³", "elastic_dipole_eV": {"HSE06": [30.3, 27.2, 38.8, -1.1, 0.8, 2.2], "DD-r²SCAN": [34.2, 30.0, 42.3, -1.6, 1.0, 2.2], "HSEsol": [29.8, 27.0, 38.3, -1.0, 0.7, 2.3]}, "relaxation_volume_Å3": {"HSE06": 20.1, "DD-r²SCAN": 20.7, "HSEsol": 19.2}, "relaxation_volume_with_the_Fermi_level_at_the_conduction_band_Å3": {"HSE06": 36.5, "DD-r²SCAN": 36.8, "HSEsol": 35.1}, "slopes_of_the_formation_energy": {"meV_per_%_of_biaxial_strain": {"(0 0 1)": {"HSE06": -388, "DD-r²SCAN": -438, "HSEsol": -376}}, "meV_per_%_of_strain_under_uniaxial_stress": {"[1 0 0]": {"HSE06": -158, "DD-r²SCAN": -184, "HSEsol": -153}, "[0 1 0]": {"HSE06": -101, "DD-r²SCAN": -117, "HSEsol": -98}, "[1 1 0]": {"HSE06": -149, "DD-r²SCAN": -162, "HSEsol": -147}}}}, {"charge": 1, "net_spin_μB": 1, "structure_in_HSE06": {"point_group_within_0.04_Å": "1", "in_words": "One La has 3 O at 2.13 to 2.21 Å, 3 O at 2.44 to 2.48 Å, 3 O at 2.81 to 2.91 Å and 3 Al at 3.00 to 3.07 Å, and lies 0.54 Å from a site of Al, which in the perfect crystal has 6 neighbours at a mean 1.91 Å. The host's other largest moves are O by 0.62 Å, O by 0.42 Å and O by 0.42 Å. The largest moments, in μB, are 0.46 on O and 0.35 on O.", "nearest_atoms_Å": ["La 0.00 0.00 0.00", "O -1.03 1.84 0.31", "O -1.21 -1.73 0.32", "O 2.17 -0.20 0.35", "O 0.66 1.35 -1.92", "O 0.74 -1.30 -1.93", "O -1.59 -0.04 -1.91", "O 0.82 1.32 2.34", "O 0.61 -1.43 2.38", "O -1.69 0.10 2.37", "Al 2.38 -1.42 -1.15", "Al -0.10 2.82 -1.08", "Al -2.51 -1.41 -1.07", "O 3.87 -1.39 0.19"]}, "Bader_charges_and_volumes_in_HSE06": "La +2.12 e and 14.7 Å³", "elastic_dipole_eV": {"HSE06": [30.2, 31.8, 27.8, -1.2, -0.6, 2.3], "DD-r²SCAN": [32.8, 34.7, 30.3, -1.5, -0.7, 2.8], "HSEsol": [30.1, 31.6, 27.3, -1.0, -0.6, 2.2]}, "relaxation_volume_Å3": {"HSE06": 18.6, "DD-r²SCAN": 18.8, "HSEsol": 17.8}, "relaxation_volume_with_the_Fermi_level_at_the_conduction_band_Å3": {"HSE06": 26.8, "DD-r²SCAN": 26.9, "HSEsol": 25.8}, "slopes_of_the_formation_energy": {"meV_per_%_of_biaxial_strain": {"(0 0 1)": {"HSE06": -486, "DD-r²SCAN": -529, "HSEsol": -480}}, "meV_per_%_of_strain_under_uniaxial_stress": {"[1 0 0]": {"HSE06": -162, "DD-r²SCAN": -177, "HSEsol": -161}, "[0 1 0]": {"HSE06": -147, "DD-r²SCAN": -160, "HSEsol": -148}, "[1 1 0]": {"HSE06": -201, "DD-r²SCAN": -224, "HSEsol": -199}}}}, {"charge": 0, "net_spin_μB": 0, "structure_in_HSE06": {"point_group_within_0.1_Å": "3", "in_words": "One La has 3 O at 2.14 Å, 3 O at 2.48 Å, 3 O at 2.85 Å and 6 Al at 3.02 to 3.10 Å, and lies 0.55 Å from a site of Al, which in the perfect crystal has 6 neighbours at a mean 1.91 Å. The host's other largest moves are O by 0.47 Å, O by 0.47 Å and O by 0.47 Å.", "nearest_atoms_Å": ["La 0.00 0.00 0.00", "O -0.97 1.88 0.31", "O -1.15 -1.78 0.31", "O 2.12 -0.10 0.31", "O 0.81 -1.30 -1.94", "O -1.54 -0.05 -1.94", "O 0.72 1.36 -1.94", "O 0.72 -1.44 2.35", "O 0.89 1.35 2.35", "O -1.61 0.10 2.35", "Al -0.02 2.82 -1.08", "Al -2.43 -1.43 -1.08", "Al 2.45 -1.39 -1.08", "Al 2.49 1.44 1.17", "Al -2.49 1.44 1.17", "Al 0.00 -2.88 1.17"]}, "Bader_charges_and_volumes_in_HSE06": "La +2.10 e and 14.6 Å³", "elastic_dipole_eV": {"HSE06": [34.9, 34.9, 18.1, 0.0, 0.0, 0.0], "DD-r²SCAN": [37.6, 37.6, 19.5, 0.0, 0.0, 0.0], "r²SCAN": [35.2, 35.2, 18.4, 0.0, 0.0, 0.0], "HSEsol": [35.0, 35.0, 17.7, 0.0, 0.0, 0.0]}, "relaxation_volume_Å3": {"HSE06": 18.0, "DD-r²SCAN": 18.0, "r²SCAN": 18.3, "HSEsol": 17.4}, "slopes_of_the_formation_energy": {"meV_per_%_of_biaxial_strain": {"(0 0 1)": {"HSE06": -611, "DD-r²SCAN": -657, "r²SCAN": -617, "HSEsol": -611}}, "meV_per_%_of_strain_under_uniaxial_stress": {"[1 0 0], [0 1 0], [1 1 0]": {"HSE06": -214, "DD-r²SCAN": -232, "r²SCAN": -218, "HSEsol": -215}}}}], "levels": [{"transition": "(+2/+1)", "above_the_valence_band_eV": {"HSE06": 0.36, "DD-r²SCAN": 1.32, "HSEsol": 0.32}, "growth_of_its_distance_from_the_valence_band_meV_per_GPa": {"HSE06": -10, "DD-r²SCAN": -12, "HSEsol": -9}, "growth_of_its_distance_from_the_conduction_band_meV_per_GPa": {"HSE06": 61, "DD-r²SCAN": 62, "HSEsol": 58}}, {"transition": "(+1/0)", "above_the_valence_band_eV": {"HSE06": 0.78, "DD-r²SCAN": 1.71, "HSEsol": 0.76}, "growth_of_its_distance_from_the_valence_band_meV_per_GPa": {"HSE06": -4, "DD-r²SCAN": -5, "HSEsol": -3}, "growth_of_its_distance_from_the_conduction_band_meV_per_GPa": {"HSE06": 55, "DD-r²SCAN": 55, "HSEsol": 52}}], "agreement_of_the_methods": "Each of the defect's volumes and slopes has 3 to 4 methods. Of the 19 that aren't close to zero, they agree on every sign, and their range is a median 8% of the largest size. They agree on the order of the charges' volumes.", "series_in_HSE06": {"hydrostatic_pressure": {"volume_change_%": [-1.5, 0.0, 1.5], "pressure_GPa": [3.99, 0.0, -3.74], "band_gap_eV": [8.369, 8.17, 7.973], "charge_+2": {"change_in_formation_energy_meV": [487, 0, -481], "the_same_at_the_conduction_band_meV": [885, 0, -875], "mean_distance_from_La_to_its_3_nearest_O_Å": [2.178, 2.191, 2.203]}, "charge_+1": {"change_in_formation_energy_meV": [452, 0, -444], "the_same_at_the_conduction_band_meV": [650, 0, -641], "mean_distance_from_La_to_its_3_nearest_O_Å": [2.149, 2.16, 2.172]}, "charge_0": {"change_in_formation_energy_meV": [439, 0, -429], "mean_distance_from_La_to_its_3_nearest_O_Å": [2.131, 2.139, 2.148]}, "(+2/+1)_above_the_valence_band_eV": [0.326, 0.361, 0.399], "(+1/0)_above_the_valence_band_eV": [0.766, 0.778, 0.793]}, "biaxial_strain_on_(0 0 1)": {"strain_%": [-2.0, -1.0, 0.0, 1.0, 2.0], "stress_GPa": [-13.01, -6.29, 0.0, 5.88, 11.37], "volume_change_per_unit_strain": 1.52, "band_gap_eV": [8.594, 8.408, 8.17, 7.843, 7.519], "rise_of_the_valence_top_beyond_its_mean_slope_meV": [222, 88, 0, -2, -6], "charge_+2": {"change_in_formation_energy_meV": [1240, 567, 0, -388, -790], "the_same_at_the_conduction_band_meV": [2088, 1043, 0, -1042, -2092], "mean_distance_from_La_to_its_3_nearest_O_Å": [2.161, 2.176, 2.191, 2.206, 2.223]}, "charge_+1": {"change_in_formation_energy_meV": [1228, 582, 0, -479, -948], "the_same_at_the_conduction_band_meV": [1652, 820, 0, -806, -1599], "mean_distance_from_La_to_its_3_nearest_O_Å": [2.133, 2.147, 2.16, 2.175, 2.19]}, "charge_0": {"change_in_formation_energy_meV": [1267, 622, 0, -600, -1177], "mean_distance_from_La_to_its_3_nearest_O_Å": [2.114, 2.127, 2.139, 2.152, 2.166]}, "(+2/+1)_above_the_valence_band_eV": [0.35, 0.376, 0.361, 0.27, 0.203], "(+1/0)_above_the_valence_band_eV": [0.817, 0.818, 0.778, 0.658, 0.549]}, "uniaxial_stress_along_[1 0 0]_unless_another_is_named": {"strain_%": [-1.0, 0.0, 1.0], "stress_GPa": [-4.3, 0.0, 4.23], "volume_change_per_unit_strain": 0.53, "band_gap_eV": [8.242, 8.17, 8.053], "rise_of_the_valence_top_beyond_its_mean_slope_meV": [40, 0, 0], "charge_+2": {"direction": ["[0 1 0]", null, "[1 0 0]"], "change_in_formation_energy_meV": [180, 0, -160], "the_same_at_the_conduction_band_meV": [324, 0, -394], "mean_distance_from_La_to_its_3_nearest_O_Å": [2.185, 2.191, 2.197]}, "charge_+1": {"direction": ["[0 1 0]", null, "[1 1 0]"], "change_in_formation_energy_meV": [187, 0, -202], "the_same_at_the_conduction_band_meV": [259, 0, -318], "mean_distance_from_La_to_its_3_nearest_O_Å": [2.157, 2.16, 2.166]}, "charge_0": {"change_in_formation_energy_meV": [215, 0, -213], "mean_distance_from_La_to_its_3_nearest_O_Å": [2.135, 2.139, 2.144]}, "(+2/+1)_above_the_valence_band_eV": [0.368, 0.361, 0.32], "(+1/0)_above_the_valence_band_eV": [0.807, 0.778, 0.767]}}, "run_times": ["HSE06 relaxation and search for lower states of the perfect supercell, in the DFT code (190 atoms): 35 s on one H200.", "HSE06 relaxation and search for lower states, in the DFT code, 3 runs (190 atoms): 1,344 to 6,917 s each on 8 vCPUs (Intel Xeon).", "HSE06 relaxations and searches for lower states under strain of the perfect supercell, in the DFT code (190 atoms): 43 s on one H100.", "HSE06 relaxations and searches for lower states under strain of the perfect supercell, in the DFT code, 4 runs (190 atoms): 38 to 74 s each on one H200.", "HSE06 relaxations and searches for lower states under strain, in the DFT code (190 atoms): 188 s on one H100.", "HSE06 relaxations and searches for lower states under strain, in the DFT code, 2 runs (190 atoms): 18,945 to 24,696 s each on 8 vCPUs (Intel Xeon).", "DD-r²SCAN relaxation and search for lower states of the perfect supercell, in the DFT code (190 atoms): 36 s on one H200.", "DD-r²SCAN relaxation and search for lower states, in the DFT code, 3 runs (190 atoms): 39 to 69 s each on one H100.", "r²SCAN relaxation and search for lower states of the perfect supercell, in the DFT code (190 atoms): 118 s on 8 vCPUs (AMD EPYC).", "r²SCAN relaxation and search for lower states, in the DFT code, 3 runs (190 atoms): 83 to 890 s each on 8 vCPUs (AMD EPYC, Intel Xeon).", "HSEsol relaxation and search for lower states of the perfect supercell, in the DFT code (190 atoms): 35 s on one H200.", "HSEsol relaxation and search for lower states, in the DFT code, 3 runs (190 atoms): 39 to 54 s each on one H100."]}